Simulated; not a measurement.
{"material": "Pmc2₁ ScAlN₂(010) [wurtzite (10-10)] on Fm-3m MnS(100)", "family": "junctions of semiconductors and insulators", "design": {"substrate": "MnS", "film": "ScAlN2", "fit": 1}, "method": "One abrupt interface between two stoichiometric slabs in vacuum, at 0 K, with the film strained to the substrate. Indices are on the axes of each space group's standard setting. Each crystal was relaxed beforehand in r²SCAN+rVV10 in VASP. The learned potential PET-MAD ranked its faces and endings, and with D3 chose the arrangement, and but for magnetic metals and some other magnets set the film's thinning and inner displacements and each slab's far face, which DFT holds as they are. r²SCAN+rVV10 in our DFT code (PAW, 480 eV, dipole correction) relaxed up to 6 Å on each side of the interface, and the same atoms of each slab alone, for up to three pairs of endings. The values are those of the pair with the highest work of separation less the cost of its two cuts, which is the potential's less what the bare slabs gain in DFT. Band edges are those of the unstrained bulk crystals in HSE06, plus any spin–orbit shift from r²SCAN in VASP, lined up by the atoms' potentials in each slab's middle, and followed to the interface along any field there.", "check_against_measurements": {"summary": "The valence offsets were compared with published measurements on 103 pairs, whatever face was measured, and the conduction offsets on 40, many of them derived from measured gaps. They were 0.91 and 0.93 eV off (root mean square). Half of the valence offsets were within 0.38 eV, but 19 missed by over 1 eV, and the worst by 3.9 eV. Sorted afterwards, those with a face that is said to be made neutral by a partly filled plane, or with a warning of a field, did no better than predicting no change, and those with a gap of over 6 eV were about 1.2 eV off. The work and the dipole are unchecked. About a fifth of the library was added after this comparison: most of its magnets, ordered alloys and semimetals, every crystal of over 24 atoms, and those with Pr, Nd or a noble gas.", "properties": {"valence offset": {"bar": "missed, with a mean error in a change of 0.92 eV, against a bar of 0.35 and 1.76 for predicting no change", "least_change_taken_as_resolved": "0.95 eV"}, "conduction offset": {"bar": "missed, with a mean error in a change of 0.70 eV, against a bar of 0.35 and 1.42 for predicting no change", "least_change_taken_as_resolved": "0.95 eV"}}}, "known_limit": "Our DFT code often warns that a k-mesh, which is shifted off Γ, lacks the crystal's symmetry. For 107 bulk crystals with that warning, the HSE06 gaps were within 0.1 eV of VASP's. Its effect on the slabs is untested.", "warnings": ["HSE06 can miss a magnet's gap by over 1 eV. It makes those of iron(III)'s and chromium(III)'s oxides too wide, and those of manganese(II)'s compounds too narrow.", "Under this face, ScAlN₂'s ordered cell has planes with unlike shares of Sc and Al, where a random alloy's are alike. So its bare levels and the values belong to this ordering and ending, and needn't be the alloy's.", "ScAlN₂ is a small ordered cell, which stands for a crystal whose mixed atoms are usually disordered. Its gap and band edges may differ from a random one's by a few tenths of an eV.", "Nothing tests how far the two crystals would react in time, or whether this interface could be grown. Other faces, endings or oxygen contents can give very different values."], "caution": "Some of these results are doubtful; see the notes after them.", "substrate": {"formula": "MnS", "space_group": "Fm-3m", "lattice_lengths_A": [5.145, 5.145, 5.145], "face": "(100)", "cells_in_the_ending": 1, "outer_planes_before_relaxing": "Mn₂S₂, Mn₂S₂ at 2.6 Å", "on_the_relaxed_bare_face": "each element's outermost atom lies at a depth of 0.0 Å for S and 0.2 Å for Mn", "space_group_note": "The group is that without the spins. The cell was relaxed in a magnetic order of lower symmetry.", "hse06_gap_eV": 2.82, "r2scan_rvv10_gap_without_spin_orbit_coupling_eV": 1.64, "spin_orbit_coupling_included": false, "bare_ionisation_energy_eV": 5.32, "bare_electron_affinity_eV": 2.5}, "film": {"formula": "ScAlN2", "space_group": "Pmc2_1", "lattice_lengths_A": [3.322, 5.916, 4.934], "face": "(010)", "cells_in_the_ending": 1, "outer_planes_before_relaxing": "ScN, AlN at 1.0 Å, AlN at 2.8 Å", "on_the_relaxed_bare_face": "each element's outermost atom lies at a depth of 0.0 Å for Sc, 0.0 Å for N and 0.9 Å for Al", "note": "The lattice lengths are the unstrained crystal's, and the bare levels the strained film's.", "hse06_gap_eV": 4.21, "r2scan_rvv10_gap_without_spin_orbit_coupling_eV": 3.37, "spin_orbit_coupling_included": false, "bare_ionisation_energy_eV": 4.48, "bare_electron_affinity_eV": 0.27}, "fit": "5 cells of ScAlN₂(010) on 3 of MnS(100), with [201] along [01-3], in 79.4 Å² and 244 atoms; the film is strained by −1.2% and −1.9% in the plane and +1.6% along its normal", "values": {"valence_offset_eV": -0.5, "conduction_offset_eV": 0.89, "work_of_separation_J_per_m2": 1.58, "shortest_distance_across_A": 2.0, "interface_dipole_eV": -1.34, "alignment": "straddling (type I), with the lower conduction edge in MnS and the higher valence edge in MnS"}, "standard_errors": {}, "definitions": {"valence_offset_eV": "The film's valence edge less the substrate's.", "conduction_offset_eV": "The film's conduction edge less the substrate's.", "work_of_separation_J_per_m2": "The energy to part the interface into two relaxed slabs, with the film still strained.", "shortest_distance_across_A": "The shortest distance between an atom of the substrate and one of the film.", "interface_dipole_eV": "How far joining raises the film's levels against the substrate's, from where a common vacuum level puts them."}, "search": ["the learned potential PET-MAD, with D3's dispersion, relaxed 32 placings, and has a work of separation of 1.32 J/m² for this one", "MnS ends, before relaxing and in one cell of its face, in Mn₂S₂, Mn₂S₂ at 2.6 Å", "ScAlN₂ ends, before relaxing and in one cell of its face, in ScN, AlN at 1.0 Å, AlN at 2.8 Å", "ScAlN₂'s indices are on its ordered cell's axes, and its (010) is the (10-10) face of its parent wurtzite", "the potential has no spin, and was given Mg in place of Mn"], "other_endings": [], "bonding": "shortest distance across 2.00 Å (N–Mn, the film's atom first); contacts within 1.17 times their covalent radii and 0.7 Å of both atoms' shortest: N–Mn 5.0 per nm² at 2.00–2.06 Å, Sc–S 8.8 per nm² at 2.65–2.88 Å, Sc–Mn 1.3 per nm² at 3.37 Å", "magnetism": ["bulk MnS is antiferromagnetic, with 4.3 µB on Mn, which came lowest from 3 collinear starts in VASP's r²SCAN before it was relaxed, by 76 meV for each magnetic atom; longer and non-collinear orders weren't tried, and the real crystal's may differ", "in our DFT code's spheres, which differ from VASP's, its magnetic atoms nearest the interface have 3.8 µB on Mn, against 4.3 µB on Mn at the bare face; inside the slab they have 4.3 µB on Mn", "MnS's cells are counted as magnetic ones, and its slab's moments needn't cancel", "with spins started as in the bulk, the joined cell has 0.0 µB, and its parts 0.0"], "moments_of_the_structures_atoms_bohr_magnetons": [4.29, 0.03, -4.29, -0.03, 4.3, -0.01, -4.3, 0.01, 4.29, 0.0, -4.29, -0.0, 4.28, -0.0, -4.28, 0.0, 4.3, 0.01, -4.28, -0.0, 4.29, -0.02, -4.28, 0.03, 3.95, 0.03, -3.8, 0.03, 4.29, 0.03, -4.29, -0.03, 4.3, -0.01, -4.3, 0.01, 4.29, 0.0, -4.29, -0.0, 4.29, -0.0, -4.28, 0.0, 4.26, 0.01, -4.29, 0.01, 4.19, -0.03, -4.3, -0.01, 3.78, -0.05, -4.01, 0.01, 4.29, 0.03, -4.29, -0.03, 4.3, -0.01, -4.3, 0.01, 4.29, 0.0, -4.29, -0.0, 4.28, -0.0, -4.28, -0.0, 4.29, -0.0, -4.29, -0.01, 4.28, 0.01, -4.28, 0.02, 3.82, 0.04, -3.82, 0.01, -0.0, 0.0, -0.0, 0.0, -0.0, -0.0, 0.0, -0.0, 0.0, -0.0, 0.0, -0.0, 0.0, -0.0, 0.0, -0.0, 0.0, -0.0, -0.0, 0.0, 0.0, -0.0, 0.0, -0.0, -0.0, 0.0, -0.0, 0.0, -0.0, -0.0, 0.05, 0.01, -0.0, 0.0, -0.0, 0.0, 0.0, -0.0, 0.0, -0.0, 0.0, -0.0, 0.0, -0.0, 0.0, -0.0, 0.0, -0.0, 0.0, -0.0, 0.0, 0.0, 0.0, -0.0, -0.0, 0.0, -0.0, 0.0, 0.0, -0.0, -0.0, 0.0, -0.05, -0.01, -0.0, 0.0, -0.0, 0.0, -0.0, -0.0, 0.0, -0.0, 0.0, -0.0, 0.0, -0.0, 0.0, -0.0, 0.0, -0.0, 0.0, -0.0, 0.0, 0.0, -0.0, -0.0, -0.0, -0.0, 0.0, -0.0, -0.0, 0.0, -0.0, -0.0, -0.05, -0.01, -0.0, 0.0, -0.0, 0.0, -0.0, -0.0, 0.0, -0.0, 0.0, -0.0, 0.0, -0.0, 0.0, -0.0, 0.0, -0.0, 0.0, -0.0, 0.0, 0.0, -0.0, -0.0, 0.0, 0.0, 0.0, 0.0, 0.0, 0.0, 0.0, -0.0, 0.04, 0.01, -0.0, 0.0, -0.0, 0.0, 0.0, -0.0, 0.0, -0.0, 0.0, -0.0, 0.0, -0.0, 0.0, -0.0, 0.0, -0.0, 0.0, -0.0, -0.0, 0.0, -0.0, 0.0, 0.0, -0.0, -0.0, 0.0, -0.0, -0.0, 0.0, 0.0, -0.03, 0.01], "structure": {"cell_A": [[3.646, 7.261, 0.0], [-7.292, 7.261, 0.0], [0.0, 0.0, 53.76]], "symbols": "Mn S Mn S Mn S Mn S Mn S Mn S Mn S Mn S Mn S Mn S Mn S Mn S Mn S Mn S Mn S Mn S Mn S Mn S Mn S Mn S Mn S Mn S Mn S Mn S Mn S Mn S Mn S Mn S Mn S Mn S Mn S Mn S Mn S Mn S Mn S Mn S Mn S Mn S Mn S Mn S Mn S Mn S Sc N Al N N Al N Sc Sc N Al N N Al N Sc Sc N Al N N Al N Sc Sc N Al N N Al N Sc Sc N Al N N Al N Sc Sc N Al N N Al N Sc Sc N Al N N Al N Sc Sc N Al N N Al N Sc Sc N Al N N Al N Sc Sc N Al N N Al N Sc Sc N Al N N Al N Sc Sc N Al N N Al N Sc Sc N Al N N Al N Sc Sc N Al N N Al N Sc Sc N Al N N Al N Sc Sc N Al N N Al N Sc Sc N Al N N Al N Sc Sc N Al N N Al N Sc Sc N Al N N Al N Sc Sc N Al N N Al N Sc", "substrate_atoms": 84, "positions_from_the_learned_potential_A": [[-3.65, 10.83, 6.7], [-1.82, 12.64, 6.51], [-3.65, 14.46, 6.7], [-1.82, 9.01, 6.51], [-1.82, 12.64, 9.13], [-3.65, 14.46, 9.21], [-1.82, 9.02, 9.13], [-3.65, 10.83, 9.21], [-3.65, 14.46, 11.79], [-1.82, 9.01, 11.79], [-3.65, 10.83, 11.79], [-1.82, 12.64, 11.79], [-1.82, 9.03, 14.36], [-3.65, 10.84, 14.36], [-1.82, 12.66, 14.36], [-3.65, 14.48, 14.36], [-3.65, 10.86, 16.93], [-1.82, 12.68, 16.93], [-3.65, 14.49, 16.93], [-1.82, 9.05, 16.93], [-1.9, 12.61, 19.45], [3.62, 7.22, 19.55], [-1.77, 9.1, 19.45], [-3.65, 10.84, 19.62], [-3.45, 6.96, 21.94], [-2.23, 8.54, 23.17], [-4.18, 9.96, 23.52], [-5.18, 5.93, 23.18], [-0.0, 3.57, 6.7], [1.82, 5.38, 6.51], [-0.0, 7.2, 6.7], [-5.47, 9.01, 6.51], [1.82, 5.38, 9.13], [-0.0, 7.2, 9.21], [-5.47, 9.02, 9.13], [-0.0, 3.57, 9.21], [0.0, 7.2, 11.79], [-5.47, 9.01, 11.79], [0.0, 3.57, 11.79], [1.82, 5.38, 11.79], [-5.47, 9.03, 14.36], [0.0, 3.58, 14.36], [1.82, 5.4, 14.36], [0.0, 7.21, 14.36], [0.0, 3.6, 16.93], [1.82, 5.41, 16.93], [-0.0, 7.23, 16.93], [-5.47, 9.05, 16.93], [1.91, 5.47, 19.38], [0.02, 7.23, 19.61], [-5.51, 9.02, 19.62], [0.02, 3.62, 19.47], [-0.38, 0.5, 23.39], [-5.96, 9.02, 22.17], [0.35, 3.88, 21.86], [2.19, 5.18, 23.0], [-0.0, 10.83, 6.7], [-1.82, 5.38, 6.51], [-3.65, 7.2, 6.7], [1.82, 9.01, 6.51], [-1.82, 5.38, 9.13], [-3.65, 7.2, 9.21], [1.82, 9.02, 9.13], [-0.0, 10.83, 9.21], [-3.65, 7.2, 11.79], [1.82, 9.01, 11.79], [0.0, 10.83, 11.79], [-1.82, 5.38, 11.79], [1.82, 9.03, 14.36], [-0.0, 10.84, 14.36], [-1.82, 5.4, 14.36], [-3.65, 7.21, 14.36], [-0.0, 10.86, 16.93], [-1.82, 5.41, 16.93], [-3.65, 7.23, 16.93], [1.82, 9.05, 16.93], [-1.79, 5.39, 19.56], [-3.65, 7.22, 19.58], [1.75, 9.02, 19.44], [-0.01, 10.88, 19.6], [0.03, 6.77, 23.42], [1.1, 9.13, 23.23], [-3.46, 4.29, 23.63], [-1.59, 5.27, 22.2], [0.22, 6.65, 47.25], [1.48, 4.12, 47.22], [-4.53, 12.47, 46.34], [1.9, 6.93, 46.18], [-4.3, 12.02, 44.52], [-3.46, 10.34, 44.39], [0.35, 6.38, 43.45], [1.32, 4.45, 43.4], [0.23, 6.63, 41.33], [1.45, 4.2, 41.27], [-4.55, 12.53, 40.31], [1.89, 6.94, 40.19], [-4.3, 12.03, 38.54], [-3.46, 10.35, 38.41], [0.35, 6.38, 37.45], [1.32, 4.45, 37.4], [0.23, 6.63, 35.32], [1.45, 4.2, 35.27], [-4.55, 12.53, 34.3], [1.89, 6.94, 34.18], [-4.3, 12.03, 32.53], [-3.46, 10.35, 32.4], [0.35, 6.38, 31.44], [1.32, 4.45, 31.39], [0.24, 6.62, 29.3], [1.45, 4.22, 29.27], [-4.54, 12.54, 28.32], [1.91, 6.94, 28.18], [-4.29, 12.03, 26.56], [-3.44, 10.34, 26.46], [0.31, 6.39, 25.44], [1.33, 4.54, 25.45], [-4.88, 9.55, 47.25], [-3.62, 7.03, 47.22], [-2.34, 8.12, 46.34], [-3.2, 9.83, 46.18], [-2.12, 7.66, 44.52], [-1.27, 5.99, 44.39], [-4.75, 9.28, 43.45], [-3.78, 7.35, 43.4], [-4.87, 9.53, 41.33], [-3.66, 7.1, 41.27], [-2.37, 8.17, 40.31], [-3.21, 9.85, 40.19], [-2.12, 7.67, 38.54], [-1.27, 5.99, 38.41], [-4.75, 9.28, 37.45], [-3.78, 7.35, 37.4], [-4.87, 9.53, 35.32], [-3.66, 7.1, 35.27], [-2.37, 8.17, 34.3], [-3.21, 9.85, 34.18], [-2.12, 7.67, 32.53], [-1.27, 5.99, 32.4], [-4.75, 9.28, 31.44], [-3.78, 7.35, 31.39], [-4.88, 9.55, 29.33], [-3.64, 7.11, 29.28], [-2.37, 8.16, 28.31], [-3.2, 9.85, 28.23], [-2.16, 7.68, 26.5], [-1.31, 5.98, 26.36], [-4.69, 9.32, 25.43], [-3.78, 7.38, 25.29], [-2.7, 5.19, 47.25], [-1.43, 2.67, 47.22], [-0.15, 3.76, 46.34], [-1.02, 5.48, 46.18], [0.07, 3.31, 44.52], [-6.38, 8.89, 44.39], [-2.57, 4.92, 43.45], [-1.59, 2.99, 43.4], [-2.69, 5.18, 41.33], [-1.47, 2.74, 41.27], [-0.18, 3.81, 40.31], [-1.02, 5.49, 40.19], [0.07, 3.31, 38.54], [-6.38, 8.9, 38.41], [-2.56, 4.92, 37.45], [-1.59, 3.0, 37.4], [-2.69, 5.18, 35.32], [-1.47, 2.74, 35.27], [-0.18, 3.81, 34.3], [-1.02, 5.49, 34.18], [0.07, 3.31, 32.53], [-6.38, 8.9, 32.4], [-2.56, 4.92, 31.44], [-1.59, 3.0, 31.39], [-2.66, 5.19, 29.33], [-1.44, 2.75, 29.27], [-0.16, 3.8, 28.28], [-1.01, 5.48, 28.15], [0.11, 3.29, 26.5], [-6.32, 8.86, 26.35], [-2.57, 4.8, 25.46], [-1.59, 2.9, 25.47], [-0.51, 0.84, 47.25], [-2.89, 12.84, 47.22], [-5.26, 6.66, 46.34], [-6.12, 8.38, 46.18], [-5.03, 6.21, 44.52], [-4.19, 4.54, 44.39], [-0.38, 0.57, 43.45], [-3.05, 13.16, 43.4], [-0.5, 0.82, 41.33], [-2.93, 12.91, 41.27], [-5.28, 6.72, 40.31], [-6.13, 8.4, 40.19], [-5.03, 6.22, 38.54], [-4.19, 4.54, 38.41], [-0.38, 0.57, 37.45], [-3.05, 13.16, 37.4], [-0.5, 0.82, 35.32], [-2.93, 12.91, 35.27], [-5.28, 6.72, 34.3], [-6.13, 8.4, 34.18], [-5.03, 6.22, 32.53], [-4.19, 4.54, 32.4], [-0.38, 0.57, 31.44], [-3.05, 13.16, 31.39], [-0.48, 0.82, 29.31], [-2.91, 12.93, 29.27], [-5.26, 6.75, 28.32], [-6.11, 8.41, 28.17], [-4.97, 6.27, 26.56], [-4.15, 4.55, 26.5], [-0.3, 0.47, 25.44], [-2.9, 13.02, 25.41], [-1.97, 11.0, 47.25], [-0.7, 8.48, 47.22], [0.57, 9.57, 46.34], [-3.93, 4.02, 46.18], [0.8, 9.12, 44.52], [1.64, 7.44, 44.39], [-1.84, 10.73, 43.45], [-0.87, 8.8, 43.4], [-1.96, 10.98, 41.33], [-0.74, 8.55, 41.27], [0.55, 9.62, 40.31], [-3.94, 4.04, 40.19], [0.8, 9.12, 38.54], [1.64, 7.44, 38.41], [-1.83, 10.73, 37.45], [-0.86, 8.81, 37.4], [-1.96, 10.98, 35.32], [-0.74, 8.55, 35.27], [0.55, 9.62, 34.3], [-3.94, 4.04, 34.18], [0.8, 9.12, 32.53], [1.64, 7.44, 32.4], [-1.83, 10.73, 31.44], [-0.86, 8.81, 31.39], [-1.95, 11.0, 29.34], [-0.74, 8.54, 29.27], [0.56, 9.61, 28.35], [-3.91, 4.04, 28.26], [0.8, 9.1, 26.59], [1.66, 7.42, 26.38], [-1.81, 10.8, 25.57], [-0.91, 8.92, 25.42]], "relaxed_positions_A": [[-3.65, 10.83, 6.7], [-1.82, 12.64, 6.51], [-3.65, 14.46, 6.7], [-1.82, 9.01, 6.51], [-1.82, 12.64, 9.13], [-3.65, 14.46, 9.21], [-1.82, 9.02, 9.13], [-3.65, 10.83, 9.21], [-3.65, 14.46, 11.79], [-1.82, 9.01, 11.79], [-3.65, 10.83, 11.79], [-1.82, 12.64, 11.79], [-1.82, 9.03, 14.36], [-3.65, 10.84, 14.36], [-1.82, 12.66, 14.36], [-3.65, 14.48, 14.36], [-3.65, 10.86, 16.93], [-1.82, 12.68, 16.93], [-3.65, 14.49, 16.93], [-1.82, 9.05, 16.93], [-1.9, 12.63, 19.45], [3.62, 7.23, 19.5], [-1.8, 9.14, 19.45], [-3.66, 10.85, 19.57], [-3.36, 6.91, 21.92], [-2.36, 8.61, 23.11], [-4.3, 9.89, 23.51], [-5.08, 5.92, 23.12], [-0.0, 3.57, 6.7], [1.82, 5.38, 6.51], [-0.0, 7.2, 6.7], [-5.47, 9.01, 6.51], [1.82, 5.38, 9.13], [-0.0, 7.2, 9.21], [-5.47, 9.02, 9.13], [-0.0, 3.57, 9.21], [0.0, 7.2, 11.79], [-5.47, 9.01, 11.79], [0.0, 3.57, 11.79], [1.82, 5.38, 11.79], [-5.47, 9.03, 14.36], [0.0, 3.58, 14.36], [1.82, 5.4, 14.36], [0.0, 7.21, 14.36], [0.0, 3.6, 16.93], [1.82, 5.41, 16.93], [0.0, 7.23, 16.93], [-5.47, 9.05, 16.93], [1.88, 5.51, 19.38], [0.01, 7.26, 19.54], [-5.48, 9.01, 19.66], [0.05, 3.63, 19.46], [-0.49, 0.62, 23.42], [-6.14, 9.08, 22.17], [0.43, 4.02, 21.82], [2.27, 5.18, 22.97], [-0.0, 10.83, 6.7], [-1.82, 5.38, 6.51], [-3.65, 7.2, 6.7], [1.82, 9.01, 6.51], [-1.82, 5.38, 9.13], [-3.65, 7.2, 9.21], [1.82, 9.02, 9.13], [-0.0, 10.83, 9.21], [-3.65, 7.2, 11.79], [1.82, 9.01, 11.79], [0.0, 10.83, 11.79], [-1.82, 5.38, 11.79], [1.82, 9.03, 14.36], [0.0, 10.84, 14.36], [-1.82, 5.4, 14.36], [-3.65, 7.21, 14.36], [0.0, 10.86, 16.93], [-1.82, 5.41, 16.93], [-3.65, 7.23, 16.93], [1.82, 9.05, 16.93], [-1.75, 5.39, 19.57], [-3.65, 7.25, 19.58], [1.76, 9.04, 19.43], [0.0, 10.88, 19.56], [0.21, 6.68, 23.44], [1.0, 9.14, 23.21], [-3.32, 4.39, 23.58], [-1.49, 5.33, 22.19], [0.22, 6.64, 47.22], [1.49, 4.12, 47.2], [-4.53, 12.47, 46.32], [1.9, 6.93, 46.16], [-4.3, 12.02, 44.49], [-3.46, 10.34, 44.37], [0.35, 6.37, 43.43], [1.33, 4.44, 43.38], [0.23, 6.63, 41.3], [1.45, 4.19, 41.25], [-4.55, 12.52, 40.29], [1.9, 6.94, 40.16], [-4.3, 12.02, 38.51], [-3.46, 10.35, 38.39], [0.36, 6.37, 37.43], [1.33, 4.45, 37.37], [0.23, 6.63, 35.29], [1.45, 4.19, 35.24], [-4.55, 12.52, 34.28], [1.9, 6.94, 34.16], [-4.3, 12.02, 32.5], [-3.46, 10.35, 32.38], [0.36, 6.37, 31.42], [1.33, 4.45, 31.37], [0.23, 6.62, 29.28], [1.45, 4.21, 29.24], [-4.54, 12.54, 28.3], [1.9, 6.95, 28.16], [-4.3, 12.05, 26.52], [-3.45, 10.35, 26.44], [0.34, 6.34, 25.43], [1.36, 4.47, 25.4], [-4.88, 9.55, 47.22], [-3.62, 7.03, 47.2], [-2.34, 8.11, 46.32], [-3.2, 9.83, 46.16], [-2.11, 7.66, 44.49], [-1.27, 5.99, 44.37], [-4.75, 9.28, 43.43], [-3.78, 7.35, 43.38], [-4.87, 9.53, 41.3], [-3.65, 7.1, 41.25], [-2.36, 8.17, 40.29], [-3.21, 9.84, 40.16], [-2.11, 7.67, 38.51], [-1.27, 5.99, 38.39], [-4.75, 9.28, 37.43], [-3.78, 7.35, 37.37], [-4.87, 9.53, 35.29], [-3.65, 7.1, 35.24], [-2.36, 8.17, 34.28], [-3.21, 9.84, 34.16], [-2.11, 7.67, 32.5], [-1.27, 5.99, 32.38], [-4.75, 9.28, 31.42], [-3.78, 7.35, 31.37], [-4.88, 9.54, 29.3], [-3.64, 7.1, 29.24], [-2.37, 8.16, 28.26], [-3.21, 9.84, 28.2], [-2.15, 7.69, 26.44], [-1.3, 5.99, 26.34], [-4.71, 9.32, 25.42], [-3.77, 7.38, 25.24], [-2.69, 5.19, 47.22], [-1.43, 2.67, 47.2], [-0.15, 3.76, 46.32], [-1.01, 5.47, 46.16], [0.07, 3.3, 44.49], [-6.38, 8.89, 44.37], [-2.56, 4.92, 43.43], [-1.59, 2.99, 43.38], [-2.68, 5.17, 41.3], [-1.47, 2.74, 41.25], [-0.18, 3.81, 40.29], [-1.02, 5.49, 40.16], [0.07, 3.31, 38.51], [-6.37, 8.89, 38.39], [-2.56, 4.92, 37.43], [-1.59, 3.0, 37.37], [-2.68, 5.17, 35.29], [-1.47, 2.74, 35.24], [-0.18, 3.81, 34.28], [-1.02, 5.49, 34.16], [0.07, 3.31, 32.5], [-6.37, 8.89, 32.38], [-2.56, 4.92, 31.42], [-1.59, 3.0, 31.37], [-2.66, 5.19, 29.3], [-1.45, 2.74, 29.24], [-0.17, 3.81, 28.26], [-1.02, 5.49, 28.12], [0.1, 3.28, 26.47], [-6.34, 8.85, 26.34], [-2.56, 4.82, 25.44], [-1.6, 2.89, 25.42], [-0.51, 0.83, 47.22], [-2.89, 12.84, 47.2], [-5.26, 6.66, 46.32], [-6.12, 8.38, 46.16], [-5.03, 6.21, 44.49], [-4.19, 4.53, 44.37], [-0.38, 0.57, 43.43], [-3.05, 13.16, 43.38], [-0.5, 0.82, 41.3], [-2.93, 12.91, 41.25], [-5.28, 6.71, 40.29], [-6.12, 8.39, 40.16], [-5.03, 6.22, 38.51], [-4.19, 4.54, 38.39], [-0.37, 0.56, 37.43], [-3.05, 13.16, 37.37], [-0.5, 0.82, 35.29], [-2.93, 12.91, 35.24], [-5.28, 6.71, 34.28], [-6.12, 8.39, 34.16], [-5.03, 6.22, 32.5], [-4.19, 4.54, 32.38], [-0.37, 0.56, 31.42], [-3.05, 13.16, 31.37], [-0.49, 0.82, 29.29], [-2.91, 12.92, 29.24], [-5.27, 6.73, 28.28], [-6.12, 8.4, 28.15], [-4.99, 6.28, 26.5], [-4.17, 4.56, 26.46], [-0.33, 0.48, 25.41], [-2.9, 12.99, 25.33], [-1.96, 11.0, 47.22], [-0.7, 8.48, 47.2], [0.58, 9.57, 46.32], [-3.93, 4.02, 46.16], [0.8, 9.11, 44.49], [1.64, 7.44, 44.37], [-1.83, 10.73, 43.43], [-0.86, 8.8, 43.38], [-1.95, 10.98, 41.3], [-0.74, 8.55, 41.25], [0.55, 9.62, 40.29], [-3.94, 4.04, 40.16], [0.8, 9.12, 38.51], [1.65, 7.44, 38.39], [-1.83, 10.73, 37.43], [-0.86, 8.8, 37.37], [-1.95, 10.98, 35.29], [-0.74, 8.55, 35.24], [0.55, 9.62, 34.28], [-3.94, 4.04, 34.16], [0.8, 9.12, 32.5], [1.65, 7.44, 32.38], [-1.83, 10.73, 31.42], [-0.86, 8.8, 31.37], [-1.95, 10.99, 29.31], [-0.74, 8.54, 29.24], [0.55, 9.61, 28.31], [-3.92, 4.04, 28.22], [0.78, 9.09, 26.53], [1.65, 7.41, 26.37], [-1.84, 10.8, 25.58], [-0.93, 8.96, 25.33]], "largest_force_eV_per_A": 0.078}, "notes_on_the_results": {"warnings": ["The joined cell has rearranged, moving an atom of Mn in MnS by 1.9 Å, and another search could end elsewhere.", "The crystals have begun to react or mix, and the values include that. These atoms have lost at least half of their shortest bonds to their own crystal, and are bonded to the other: 1 S of MnS (from Mn to Sc)."]}, "run_times": ["structure search with the learned potential PET-MAD and D3 (244 atoms): 537 s on 16 vCPUs (AMD EPYC).", "r²SCAN+rVV10 potentials and edges of a bulk crystal in our DFT code, 2 runs (4 to 8 atoms): 4 to 8 s each on 16 vCPUs (AMD EPYC).", "HSE06 band edges of a bulk crystal in our DFT code, 2 runs (4 to 8 atoms): 5 to 10 s each on 16 vCPUs (AMD EPYC, Intel Xeon).", "r²SCAN+rVV10 relaxation of a slab in our DFT code, 3 runs (84 to 244 atoms): 51 to 2,609 s each on 16 vCPUs (AMD EPYC, Intel Xeon).", "r²SCAN+rVV10 single point of a slab in our DFT code (244 atoms): 469 s on 60 vCPUs (Intel Xeon).", "r²SCAN+rVV10 single point of a slab in our DFT code, 2 runs (84 to 160 atoms): 33 to 37 s each on 16 vCPUs (AMD EPYC)."]}